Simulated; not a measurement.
{"series": "Core-level shifts of Ca in wurtzite GaN", "what_changes": "its site, its partner and the charge", "about": "These values are gathered from the members' own records, and the series may have further members that aren't given here. A pair of members is compared in the methods that have both. The methods disagree on it if two put it in opposite orders, each by more than any stated margin, and it's otherwise too close to tell if one is within that margin. Signs are counted likewise. A percentage is null where the mean size is within the margin. Agreement between methods doesn't show that they're right.", "quantities": [{"quantity": "its Ca 2p shift, against the line of Ca_Ga(-1) in the same crystal, in eV", "methods_and_checks": ["Each is a ΔSCF shift in VASP, with a whole core hole, on r²SCAN's structure in a cell of 156 sites, and is positive for a higher binding energy. A small v is a vacancy. This method missed its lab check: r²SCAN's shifts of hosts' atoms were a mean 56% off those measured for the same bonds at surfaces, at interfaces and in films, mostly too large at charged defects and too small at neutral ones, and its shifts of guests were 89% off. That of Si–H in silicon had the wrong sign, and no metal's line was checked."], "members": [{"member": "Al_Ga–Ca_Ga(-1)", "note": "The Ca has 4 N at 2.22 to 2.24 Å.", "r²SCAN": 0.04, "HSE06": 0.03, "PBEsol": 0.03}, {"member": "As_N–Ca_Ga(+3)", "note": "The Ca has 6 N at 2.21 to 2.49 Å, 4 Ga at 2.47 to 2.82 Å and 1 As at 2.62 Å.", "r²SCAN": 1.78, "HSE06": 1.83, "PBEsol": 1.67}, {"member": "B_Ga–Ca_Ga(-1)", "note": "The Ca has 5 N at 2.22 to 2.89 Å.", "r²SCAN": 0.4, "HSE06": 0.39, "PBEsol": 0.38}, {"member": "Ca_Ga–Be_i(+1)", "note": "The Ca has 4 N at 2.22 to 2.29 Å.", "r²SCAN": 1.11, "HSE06": 1.12, "PBEsol": 1.07}, {"member": "Ca_Ga–F_N(+1)", "note": "The Ca has 3 N at 2.21 to 2.24 Å and 1 F at 2.22 Å.", "r²SCAN": 1.62, "HSE06": 1.66, "PBEsol": 1.56}, {"member": "Ca_Ga–F_N(-1)", "note": "The Ca has 1 F at 2.14 Å and 3 N at 2.21 to 2.26 Å.", "r²SCAN": 0.37, "HSE06": 0.37, "PBEsol": 0.34}, {"member": "Ca_Ga–F_i(-2)", "note": "The Ca has 1 F at 2.08 Å and 4 N at 2.23 to 2.34 Å.", "r²SCAN": -0.4, "HSE06": -0.41, "PBEsol": -0.41}, {"member": "Ca_Ga–Ga_i(+2)", "note": "The Ca has 6 N at 2.09 to 2.65 Å and 5 Ga at 2.48 to 2.63 Å.", "r²SCAN": 1.29, "HSE06": 1.33, "PBEsol": 1.2}, {"member": "Ca_Ga–Ga_i(0)", "note": "The Ca has 4 N at 2.21 to 2.26 Å.", "r²SCAN": 0.71, "HSE06": 0.73, "PBEsol": 0.68}, {"member": "Ca_Ga–Ge_Ga(0)", "note": "The Ca has 4 N at 2.22 to 2.25 Å.", "r²SCAN": 0.52, "HSE06": 0.52, "PBEsol": 0.5}, {"member": "Ca_Ga–H_i(0)", "note": "The Ca has 4 N at 2.22 to 2.28 Å.", "r²SCAN": 1.09, "HSE06": 1.11, "PBEsol": 1.04}, {"member": "Ca_Ga–Li_i(0)", "note": "The Ca has 4 N at 2.22 to 2.24 Å.", "r²SCAN": 0.42, "HSE06": 0.42, "PBEsol": 0.41}, {"member": "Ca_Ga–P_N(+1)", "note": "The Ca has 3 N at 2.22 to 2.25 Å and 1 P at 2.64 Å.", "r²SCAN": 1.35, "HSE06": 1.4, "PBEsol": 1.28}, {"member": "Ca_Ga–S_N(0)", "note": "The Ca has 4 N at 2.19 to 2.56 Å and 1 S at 2.53 Å.", "r²SCAN": 0.28, "HSE06": 0.3, "PBEsol": 0.27}, {"member": "Ca_Ga–Sc_Ga(-1)", "note": "The Ca has 4 N at 2.22 to 2.24 Å.", "r²SCAN": 0.04, "HSE06": 0.04, "PBEsol": 0.04}, {"member": "Ca_Ga–Si_Ga(0)", "note": "The Ca has 4 N at 2.21 to 2.26 Å.", "r²SCAN": 0.55, "HSE06": 0.55, "PBEsol": 0.54}, {"member": "Ca_Ga–Sn_Ga(0)", "note": "The Ca has 4 N at 2.21 to 2.26 Å.", "r²SCAN": 0.41, "HSE06": 0.41, "PBEsol": 0.4}, {"member": "Ca_Ga–v_N(+2)", "note": "The Ca has 3 N at 2.22 to 2.26 Å.", "r²SCAN": 2.48, "HSE06": 2.58, "PBEsol": 2.35}, {"member": "Ca_Ga–v_N(0)", "note": "The Ca has 3 N at 2.22 to 2.25 Å.", "r²SCAN": 1.06, "HSE06": 1.08, "PBEsol": 1.01}], "agreement": {"margin": 0.1, "all methods": {"on_each_member's_sign": {"agree": 17, "disagree": 0, "too_close_to_tell": 2}, "on_each_pair's_order": {"agree": 155, "disagree": 0, "too_close_to_tell": 16}}, "HSE06 against r²SCAN": {"on_each_member's_sign": {"agree": 17, "disagree": 0, "too_close_to_tell": 2}, "on_each_pair's_order": {"agree": 156, "disagree": 0, "too_close_to_tell": 15}, "mean_difference": 0.0179, "mean_absolute_difference_as_percent_of_the_mean_size": 2.5, "mean_absolute_difference_in_changes_between_members_as_percent_of_their_mean_size": 3.7}, "PBEsol against r²SCAN": {"on_each_member's_sign": {"agree": 17, "disagree": 0, "too_close_to_tell": 2}, "on_each_pair's_order": {"agree": 156, "disagree": 0, "too_close_to_tell": 15}, "mean_difference": -0.04, "mean_absolute_difference_as_percent_of_the_mean_size": 4.8, "mean_absolute_difference_in_changes_between_members_as_percent_of_their_mean_size": 5.1}}}]}